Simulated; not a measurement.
{"formula": "La5Sn3O", "space_group": "P6_3/mcm", "property": "plasma frequency and Fermi velocity", "method": {"name": "r²SCAN", "program": "The DFT code and BoltzTraP2 26.3.1", "known_error": "In our tests on 28 metals, its plasma frequencies missed the measured ones by 13% in the median and were mostly too high, most of all in the magnets Fe and FeSn, at 1.7 and 2.6 times the measured."}, "notes": ["BoltzTraP2 interpolated the bands from 240 irreducible k-points. The sums over the Fermi surface are at 300 K, without spin–orbit coupling. The plasma frequency is Drude's, unscreened. All electrons are taken to have one mean free path λ, which isn't calculated. Correlations that make electrons heavier are left out."], "caution": "The crystal's structure or ground state is in some doubt; see the notes after the results.", "values": {"plasma_frequency_eV": 1.7, "rms_fermi_velocity_1e5_m_per_s": 2.66, "resistivity_times_mean_free_path_1e-16_ohm_m2": 47.0, "lowest_plasma_frequency_eV": 1.66, "highest_plasma_frequency_eV": 1.78, "resistivity_times_mean_free_path_along_best_axis_1e-16_ohm_m2": 37.6, "resistivity_times_mean_free_path_along_worst_axis_1e-16_ohm_m2": 53.8}, "structure": {"cell": {"a": 9.457, "c": 6.806}, "sites": [["La", "4d", "1/3", "2/3", 0], ["La", "6g", 0.2219, 0, 0.25], ["Sn", "6g", 0.6017, 0, 0.25], ["O", "2b", 0, 0, 0]], "relaxed_in": "r²SCAN", "starting_structure": "a guess, made by putting other elements into a known structure and scaling its cell"}, "ground_state": {"method": "r²SCAN", "program": "dft", "energy_above_hull_meV_per_atom": 42, "magnetic_order": "none"}, "notes_on_the_results": {"notes": ["The plasma frequency is 1.66 eV in the ab plane and 1.78 along c, with a root mean square of 1.70. On their own k-mesh, these sums have 0.46 states per eV and atom at the Fermi level.", "The resistivity times λ is 53.8 × 10⁻¹⁶ Ω m² in the ab plane and 37.6 along c, with a harmonic mean of 47.0.", "The remaining notes are on the crystal's structure and ground state.", "The crystal lies 42 meV per atom above another structure of this formula, one built by analogy with a form of Ce₅Pb₃O, in space group I4/mcm."]}, "run_times": {"this_property": ["r²SCAN single point with band energies, 7 runs (18 atoms, 150 k-points): from 18 s (bands at 20 k-points) to 70 s (bands at 320 k-points) on 16 vCPUs (AMD EPYC), summing to 5.7 min.", "BoltzTraP2, band interpolation and Boltzmann transport, 4 runs (18 atoms, 11 bands): from 3 s (240 irreducible k-points) to 4 s (112 irreducible k-points) on 4 vCPUs (AMD EPYC), summing to 15 s.", "Together these used 91 vCPU-minutes."]}}